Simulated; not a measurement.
{"step": "Ir(EtCp)* → Ir* + (EtCp)*", "abbreviations": {"EtCp": "ethylcyclopentadienyl, C7H9"}, "face": "IrAl(110)", "method": "r²SCAN+rVV10 single points in two plane-wave PAW programs, our DFT code and VASP 6.6.1 (at 600 eV, mostly on its GW or hard potentials, with real-space projectors and from a rough start in RPBE), on a saddle and the minima on its two sides, as rev-vdW-DF2 made them from a learned potential's path. They share the slab of 64 atoms, the k-mesh and the smearing. Both values are without spin, so that they can be compared. rev-vdW-DF2 found no moment at the saddle, though r²SCAN may have a lower, magnetic state. The minima needn't be the lowest states of the reactants and products, and a star marks what is adsorbed. This tests the programs, and says nothing of the functional's own error.", "bonded": {"before": "Ir to 2 Al and 1 Ir; C to 1 Al (×2); C to 1 Ir (×2)", "top": "Ir to 2 Al and 2 Ir; C to 1 Al (×2); C to 1 Ir (×2)", "after": "Ir to 2 Al and 2 Ir; C to 1 Al; C to 1 Al and 1 Ir (×2); C to 1 Ir"}, "top_above_the_minimum_before_it_eV": {"our DFT code": 0.941, "VASP": 0.939, "difference": "0.002 eV, 0.2% of their mean size"}, "top_above_the_minimum_after_it_eV": {"our DFT code": 0.082, "VASP": 0.081, "difference": "0.001 eV, of values near zero"}, "run_times": ["r²SCAN+rVV10 single point on a slab in our DFT code, with a search for lower electronic states, 3 runs (81 atoms): 175 to 276 s each on 16 vCPUs (Intel Xeon)."]}